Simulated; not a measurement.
{"material": "Pnnm RuP₂(101) on F-43m CdS(100)", "family": "junctions of semiconductors and insulators", "design": {"substrate": "CdS F-43m", "film": "RuP2", "fit": 1}, "method": "One abrupt interface between two stoichiometric slabs in vacuum, at 0 K, with the film strained to the substrate. Each crystal was relaxed beforehand in r²SCAN+rVV10 in VASP. The learned potential PET-MAD ranked its faces and endings, and with D3 chose the arrangement, and but for a ferromagnet set the film's thinning and inner displacements and each slab's far face, which DFT holds as they are. r²SCAN+rVV10 in our DFT code (PAW, 480 eV, dipole correction) relaxed up to 6 Å on each side of the interface, and the same atoms of each slab alone, for up to three pairs of endings. The values are those of the pair with the highest work of separation less what its two cuts cost in the potential. Band edges are those of the unstrained bulk crystals in HSE06, plus any spin–orbit shift from r²SCAN in VASP, lined up by the atoms' potentials in each slab's middle, and followed to the interface along any field there.", "check_against_measurements": {"summary": "The valence offsets were compared with published measurements on 103 pairs, whatever face was measured, and the conduction offsets on 40, many of them derived from measured gaps. They were 0.91 and 0.93 eV off (root mean square). Half of the valence offsets were within 0.38 eV, but 19 missed by over 1 eV, and the worst by 3.9 eV. Sorted afterwards, those with a face that is said to be made neutral by a partly filled plane, or with a warning of a field, did no better than predicting no change, and those with a gap of over 6 eV were about 1.2 eV off. The work and the dipole are unchecked. About a fifth of the library was added after this comparison: most of its magnets, ordered alloys and semimetals, every crystal of over 24 atoms, and those with Pr, Nd or a noble gas.", "properties": {"valence offset": {"bar": "missed, with a mean error in a change of 0.92 eV, against a bar of 0.35 and 1.76 for predicting no change", "least_change_taken_as_resolved": "0.95 eV"}, "conduction offset": {"bar": "missed, with a mean error in a change of 0.70 eV, against a bar of 0.35 and 1.42 for predicting no change", "least_change_taken_as_resolved": "0.95 eV"}}}, "known_limit": "Where a line on other endings gives only their values, their warnings weren't printed. Such an ending may have a field, charge in its bands, next to no gap or rearranged atoms, as about half of those in a test of junctions did. Our DFT code often warns that a k-mesh, which is shifted off Γ, lacks the crystal's symmetry. For 107 bulk crystals with that warning, the HSE06 gaps were within 0.1 eV of VASP's. Its effect on the slabs is untested.", "warnings": ["CdS's bare levels, and so the dipole, are those of its partly filled plane, and may be far from a real surface's.", "Nothing tests whether the two crystals would react, or whether this interface could be grown. Other faces, endings or oxygen contents can give very different values."], "caution": "Some of these results are doubtful; see the notes after them.", "substrate": {"formula": "CdS", "space_group": "F-43m", "lattice_lengths_A": [5.862, 5.862, 5.862], "face": "(100)", "cells_in_the_ending": 2, "outer_planes_before_relaxing": "S, Cd₂ at 1.5 Å, S₂ at 2.9 Å", "hse06_gap_eV": 2.11, "spin_orbit_coupling_included": true, "bare_ionisation_energy_eV": 7.82, "bare_electron_affinity_eV": 5.71}, "film": {"formula": "RuP2", "space_group": "Pnnm", "lattice_lengths_A": [5.105, 5.891, 2.889], "face": "(101)", "cells_in_the_ending": 1, "outer_planes_before_relaxing": "P₂, Ru₂ at 0.4 Å, P₂ at 0.8 Å, P₂ at 2.5 Å", "hse06_gap_eV": 1.05, "spin_orbit_coupling_included": true, "bare_ionisation_energy_eV": 5.52, "bare_electron_affinity_eV": 4.47}, "fit": "1 cell of RuP₂(101) on 2 of CdS(100), with [010] along [001], in 34.4 Å² and 86 atoms; the film is strained by −0.1% and −0.5% in the plane and +0.2% along its normal", "values": {"valence_offset_eV": 1.1, "conduction_offset_eV": 0.03, "work_of_separation_J_per_m2": 1.58, "shortest_distance_across_A": 2.1, "interface_dipole_eV": -1.21, "alignment": "between types I and II, as the two conduction edges are nearly level"}, "standard_errors": {}, "definitions": {"valence_offset_eV": "The film's valence edge less the substrate's.", "conduction_offset_eV": "The film's conduction edge less the substrate's.", "work_of_separation_J_per_m2": "The energy to part the interface into two relaxed slabs, with the film still strained.", "shortest_distance_across_A": "The shortest distance between an atom of the substrate and one of the film.", "interface_dipole_eV": "How far joining raises the film's levels against the substrate's, from where a common vacuum level puts them."}, "search": ["the learned potential PET-MAD, with D3's dispersion, relaxed 32 placings of 2 pairs of endings, and has a work of separation of 1.56 J/m² for this one", "CdS(100) is made neutral by a partly filled outer plane, and ends, before relaxing and in 2 cells of its face, in S, Cd₂ at 1.5 Å, S₂ at 2.9 Å", "RuP₂ ends, before relaxing and in one cell of its face, in P₂, Ru₂ at 0.4 Å, P₂ at 0.8 Å, P₂ at 2.5 Å"], "other_endings": ["in the same DFT with CdS ending in Cd, S₂ at 1.5 Å, Cd₂ at 2.9 Å, which ranks 0.30 J/m² behind: valence offset +1.12 eV, conduction offset +0.06 eV, dipole +0.43 eV and work of separation 0.97 J/m²"], "bonding": "shortest distance across 2.10 Å (P–S, the film's atom first); contacts within 1.17 times their covalent radii and 0.7 Å of both atoms' shortest: P–S 2.9 per nm² at 2.10 Å, Ru–S 2.9 per nm² at 2.47 Å, P–Cd 2.9 per nm² at 2.65 Å, Ru–Cd 2.9 per nm² at 2.78 Å", "structure": {"cell_A": [[4.145, 4.145, 0.0], [-4.145, 4.145, 0.0], [0.0, 0.0, 60.48]], "symbols": "S Cd Cd S S Cd Cd S S Cd Cd S S Cd Cd S S Cd Cd S S Cd Cd S S Cd Cd S S Cd Cd S P P Ru Ru P P P P Ru Ru P P P P Ru Ru P P P P Ru Ru P P P P Ru Ru P P P P Ru Ru P P P P Ru Ru P P P P Ru Ru P P P P Ru Ru P P", "substrate_atoms": 32, "positions_from_the_learned_potential_A": [[1.97, 4.14, 7.58], [2.1, 2.54, 9.33], [2.1, 5.75, 9.32], [0.01, 2.07, 10.74], [0.02, 6.22, 10.73], [-4.13, 4.14, 12.21], [-0.02, 4.15, 12.21], [2.07, 4.15, 13.66], [-2.07, 4.15, 13.66], [-2.07, 6.22, 15.13], [-2.07, 2.07, 15.13], [-0.0, 2.07, 16.59], [-0.0, 6.22, 16.59], [-4.15, 4.15, 18.06], [0.0, 4.15, 18.06], [2.07, 4.15, 19.53], [-2.07, 4.15, 19.53], [2.07, 2.07, 20.99], [-2.07, 2.07, 20.99], [-0.0, 2.07, 22.46], [-0.0, 6.22, 22.46], [-4.15, 4.15, 23.92], [0.0, 4.15, 23.92], [2.07, 4.15, 25.39], [-2.07, 4.15, 25.39], [2.0, 2.03, 26.86], [-1.96, 2.1, 26.83], [-0.0, 2.0, 28.43], [0.02, 6.35, 28.17], [3.68, 3.98, 29.96], [0.42, 4.27, 29.51], [-2.02, 4.25, 30.47], [0.86, 6.62, 52.9], [-0.22, 1.39, 52.9], [-1.24, 3.41, 52.49], [2.99, 3.49, 52.49], [0.86, 4.48, 52.39], [-2.22, 5.53, 52.38], [-0.17, 7.6, 50.49], [-1.2, 2.42, 50.49], [-2.24, 4.5, 50.06], [1.89, 4.5, 50.06], [-0.18, 5.53, 49.69], [0.87, 2.43, 49.69], [2.96, 4.48, 47.99], [-2.23, 3.43, 47.99], [0.88, 1.37, 47.58], [0.88, 5.51, 47.58], [-1.2, 6.56, 47.18], [-0.17, 3.46, 47.17], [1.95, 5.49, 45.47], [-3.23, 4.43, 45.47], [-0.13, 2.37, 45.06], [-0.13, 6.52, 45.06], [1.94, 3.42, 44.66], [-1.18, 4.46, 44.65], [0.95, 6.49, 42.95], [-0.09, 1.29, 42.95], [-1.13, 3.38, 42.54], [3.01, 3.38, 42.54], [0.93, 4.42, 42.14], [-2.18, 5.47, 42.13], [-0.06, 7.5, 40.43], [-1.1, 2.3, 40.43], [-2.14, 4.39, 40.02], [2.0, 4.38, 40.02], [-0.08, 5.43, 39.61], [0.96, 2.33, 39.61], [3.08, 4.36, 37.91], [-2.1, 3.3, 37.91], [1.0, 1.25, 37.5], [1.0, 5.39, 37.5], [-1.08, 6.43, 37.09], [-0.05, 3.33, 37.09], [2.07, 5.37, 35.4], [-3.12, 4.32, 35.4], [-0.0, 2.25, 35.01], [-0.0, 6.39, 35.0], [2.06, 3.3, 34.6], [-1.05, 4.32, 34.58], [1.01, 6.44, 32.77], [-0.09, 1.26, 32.78], [-1.07, 3.36, 32.55], [3.07, 3.3, 32.59], [1.05, 4.35, 32.02], [-2.1, 5.45, 32.15]], "relaxed_positions_A": [[1.97, 4.14, 7.58], [2.1, 2.54, 9.33], [2.1, 5.75, 9.32], [0.01, 2.07, 10.74], [0.02, 6.22, 10.73], [-4.13, 4.14, 12.21], [-0.02, 4.15, 12.21], [2.07, 4.15, 13.66], [-2.07, 4.15, 13.66], [-2.07, 6.22, 15.13], [-2.07, 2.07, 15.13], [0.0, 2.07, 16.59], [0.0, 6.22, 16.59], [-4.15, 4.15, 18.06], [0.0, 4.15, 18.06], [2.07, 4.15, 19.53], [-2.07, 4.15, 19.53], [2.07, 2.07, 20.99], [-2.07, 2.07, 20.99], [0.0, 2.07, 22.46], [0.0, 6.22, 22.46], [-4.15, 4.15, 23.92], [0.0, 4.15, 23.92], [2.07, 4.15, 25.39], [-2.07, 4.15, 25.39], [2.1, 2.04, 26.86], [-2.01, 2.11, 26.83], [0.01, 1.95, 28.34], [0.06, 6.2, 28.28], [3.67, 4.01, 29.91], [0.4, 4.07, 29.64], [-2.08, 4.29, 30.43], [0.84, 6.7, 52.9], [-0.24, 1.46, 52.89], [-1.26, 3.48, 52.48], [2.97, 3.57, 52.48], [0.84, 4.55, 52.38], [-2.24, 5.61, 52.37], [-0.19, 7.67, 50.48], [-1.23, 2.49, 50.48], [-2.27, 4.58, 50.05], [1.87, 4.57, 50.05], [-0.2, 5.6, 49.68], [0.84, 2.5, 49.68], [2.94, 4.55, 47.98], [-2.25, 3.5, 47.99], [0.86, 1.44, 47.57], [0.86, 5.59, 47.58], [-1.22, 6.63, 47.17], [-0.19, 3.53, 47.16], [1.93, 5.56, 45.46], [-3.25, 4.51, 45.47], [-0.15, 2.45, 45.05], [-0.15, 6.59, 45.05], [1.91, 3.49, 44.65], [-1.2, 4.53, 44.64], [0.93, 6.56, 42.94], [-0.11, 1.37, 42.94], [-1.16, 3.45, 42.53], [2.99, 3.45, 42.53], [0.91, 4.49, 42.13], [-2.2, 5.54, 42.12], [-0.08, 7.57, 40.42], [-1.12, 2.37, 40.42], [-2.16, 4.46, 40.01], [1.98, 4.46, 40.01], [-0.1, 5.5, 39.61], [0.94, 2.4, 39.6], [3.06, 4.43, 37.9], [-2.12, 3.38, 37.9], [0.98, 1.32, 37.49], [0.98, 5.46, 37.49], [-1.1, 6.51, 37.09], [-0.07, 3.41, 37.08], [2.06, 5.44, 35.4], [-3.14, 4.39, 35.38], [-0.03, 2.32, 34.98], [-0.02, 6.47, 34.97], [2.03, 3.36, 34.61], [-1.07, 4.41, 34.58], [0.98, 6.54, 32.77], [-0.12, 1.33, 32.76], [-1.07, 3.43, 32.51], [3.02, 3.39, 32.54], [1.02, 4.41, 32.2], [-2.13, 5.51, 32.14]], "largest_force_eV_per_A": 0.062}, "notes_on_the_results": {"warnings": ["Alone, the slab of RuP₂ carries a field, by which its bare levels were moved 0.14 eV.", "Alone, the slab of RuP₂ has states deep in its gap, as a face that isn't fully reconstructed does. Its bare levels, the dipole and the work may therefore be far from a real surface's.", "The joined cell has next to no gap in r²SCAN, so the offsets depend on how the states there are filled."]}, "run_times": ["structure search with the learned potential PET-MAD and D3 (86 atoms): 153 s on 16 vCPUs (AMD EPYC).", "r²SCAN+rVV10 potentials and edges of a bulk crystal in our DFT code, 2 runs (2 to 6 atoms): 6 to 13 s each on 16 vCPUs (AMD EPYC, Intel Xeon).", "HSE06 band edges of a bulk crystal in our DFT code, 2 runs (2 to 6 atoms): 5 to 7 s each on 16 vCPUs (AMD EPYC, Intel Xeon).", "r²SCAN+rVV10 relaxation of a slab in our DFT code, 5 runs (32 to 86 atoms): 56 to 530 s each on 16 vCPUs (AMD EPYC, Intel Xeon).", "r²SCAN+rVV10 single point of a slab in our DFT code, 5 runs (32 to 86 atoms): 17 to 242 s each on 16 vCPUs (AMD EPYC, Intel Xeon)."]}